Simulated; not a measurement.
{"series": "Wet etching of Si(SiH₃)₃–F by OH⁻", "what_changes": "the number of explicit waters", "about": "These values are gathered from the members' own records, and the series may have further members that aren't given here. A pair of members is compared in the methods that have both. The methods disagree on it if two put it in opposite orders, each by more than any stated margin, and it's otherwise too close to tell if one is within that margin. Signs are counted likewise. A percentage is null where the mean size is within the margin. Agreement between methods doesn't show that they're right.", "quantities": [{"quantity": "the free-energy barrier at 25 °C, in kJ/mol, as the largest rise from the separate reactants, their complex or an intermediate", "methods_and_checks": ["Each cluster is a free molecule, whose name gives the bond that breaks after a dash, or as atoms 1 and 2 of its SMILES, and one step's rate isn't a film's etch rate. The functionals' values are def2-TZVPD single points by PySCF 2.15.1, in SMD water unless another continuum is named, on B3LYP-D4's structures, which a learned potential proposed, and with B3LYP-D4's vibrations. Any CCSD(T) is Psi4 1.11's DLPNO, with MP2's correction to the basis limit and ωB97M-V's solvation. The separate reactants are the cluster alone, and the etchant with its waters, each at 1 mol/L but for water, which is pure. Every method's barrier is along the path whose top is the lowest found by ωB97M-V, though it may start from a minimum beside that path, and every method's highest free energy is on that same path, which needn't be the lowest by the other methods. These calculations missed their check against measurements. ωB97M-V's barriers are 13 kJ/mol (17%) off on average for molecules in water, and order 49 of 53 clearly different pairs rightly, but its differences are about as far off as the measured ones are large. Against films' etch rates it's 27 kJ/mol (30%) off for Si, Ge and their compounds, and 44 (54%) too low for metals' oxides. It orders only 24 of 35 clear pairs of films rightly, and wrongly makes nitride faster than silica in dilute HF, and Ge slower than Si in H₂O₂.", {"for": ["no further water molecules", "1 further water molecule"], "about": "The continuum alone hydrates a small ion too weakly, so with few waters the separate reactants lie too high, by tens of kJ/mol where there are none, and the levels above them are too low. The barrier can still be much higher, with so little water to carry a proton or hydrate the group that leaves."}, "Water's own path also runs in such a bath, so a barrier above water's doesn't mean that this etchant slows the step."], "members": [{"member": "no further water molecules", "note": "Associative.", "ωB97M-V": 30.8, "PBE0-D3(BJ)": 32.1, "r²SCAN-D4": 31.5, "LC-ωPBE-D3(BJ)": 25.1, "CCSD(T)": 32.1, "ωB97M-V in C-PCM": 31.7}, {"member": "1 further water molecule", "note": "Associative. Its record lists a doubt.", "ωB97M-V": 28.3, "PBE0-D3(BJ)": 33.1, "r²SCAN-D4": 28.0, "LC-ωPBE-D3(BJ)": 31.8, "CCSD(T)": 33.0, "ωB97M-V in C-PCM": 31.8}, {"member": "2 further water molecules", "note": "Associative. Its record lists a doubt.", "ωB97M-V": 33.4, "PBE0-D3(BJ)": 36.8, "r²SCAN-D4": 33.0, "LC-ωPBE-D3(BJ)": 35.9, "CCSD(T)": 36.7, "ωB97M-V in C-PCM": 39.7}, {"member": "3 further water molecules", "note": "Associative. Its record lists a doubt.", "ωB97M-V": 19.3, "PBE0-D3(BJ)": 25.5, "r²SCAN-D4": 21.9, "LC-ωPBE-D3(BJ)": 23.0, "CCSD(T)": 28.2, "ωB97M-V in C-PCM": 19.2}, {"member": "4 further water molecules", "note": "Associative. Its record lists a doubt.", "ωB97M-V": 20.5, "PBE0-D3(BJ)": 23.2, "r²SCAN-D4": 21.2, "ωB97M-V in C-PCM": 17.5}, {"member": "6 further water molecules", "note": "Associative.", "ωB97M-V": 14.6, "PBE0-D3(BJ)": 20.7, "r²SCAN-D4": 15.4, "LC-ωPBE-D3(BJ)": 17.8, "ωB97M-V in C-PCM": 18.2}]}, {"quantity": "the path's highest free energy above the separate reactants at 25 °C, in kJ/mol", "methods_and_checks": ["Each cluster is a free molecule, whose name gives the bond that breaks after a dash, or as atoms 1 and 2 of its SMILES, and one step's rate isn't a film's etch rate. The functionals' values are def2-TZVPD single points by PySCF 2.15.1, in SMD water unless another continuum is named, on B3LYP-D4's structures, which a learned potential proposed, and with B3LYP-D4's vibrations. Any CCSD(T) is Psi4 1.11's DLPNO, with MP2's correction to the basis limit and ωB97M-V's solvation. The separate reactants are the cluster alone, and the etchant with its waters, each at 1 mol/L but for water, which is pure. Every method's barrier is along the path whose top is the lowest found by ωB97M-V, though it may start from a minimum beside that path, and every method's highest free energy is on that same path, which needn't be the lowest by the other methods. These calculations missed their check against measurements. ωB97M-V's barriers are 13 kJ/mol (17%) off on average for molecules in water, and order 49 of 53 clearly different pairs rightly, but its differences are about as far off as the measured ones are large. Against films' etch rates it's 27 kJ/mol (30%) off for Si, Ge and their compounds, and 44 (54%) too low for metals' oxides. It orders only 24 of 35 clear pairs of films rightly, and wrongly makes nitride faster than silica in dilute HF, and Ge slower than Si in H₂O₂.", {"for": ["no further water molecules", "1 further water molecule"], "about": "The continuum alone hydrates a small ion too weakly, so with few waters the separate reactants lie too high, by tens of kJ/mol where there are none, and the levels above them are too low. The barrier can still be much higher, with so little water to carry a proton or hydrate the group that leaves."}, "Water's own path also runs in such a bath, so a barrier above water's doesn't mean that this etchant slows the step."], "members": [{"member": "no further water molecules", "ωB97M-V": 20.2, "PBE0-D3(BJ)": 23.3, "r²SCAN-D4": 17.8, "LC-ωPBE-D3(BJ)": 24.2, "ωB97M-V in C-PCM": 22.3}, {"member": "1 further water molecule", "ωB97M-V": 28.3, "PBE0-D3(BJ)": 33.1, "r²SCAN-D4": 28.0, "LC-ωPBE-D3(BJ)": 31.8, "CCSD(T)": 33.0, "ωB97M-V in C-PCM": 31.8}, {"member": "2 further water molecules", "ωB97M-V": 33.4, "PBE0-D3(BJ)": 36.8, "r²SCAN-D4": 33.0, "LC-ωPBE-D3(BJ)": 35.9, "CCSD(T)": 36.7, "ωB97M-V in C-PCM": 39.7}, {"member": "3 further water molecules", "ωB97M-V": 19.3, "PBE0-D3(BJ)": 25.5, "r²SCAN-D4": 21.9, "LC-ωPBE-D3(BJ)": 23.0, "CCSD(T)": 28.2, "ωB97M-V in C-PCM": 19.2}, {"member": "4 further water molecules", "ωB97M-V": 20.5, "PBE0-D3(BJ)": 23.2, "r²SCAN-D4": 21.2, "ωB97M-V in C-PCM": 16.9}, {"member": "6 further water molecules", "ωB97M-V": 14.6, "PBE0-D3(BJ)": 20.7, "r²SCAN-D4": 15.4, "LC-ωPBE-D3(BJ)": 17.8, "ωB97M-V in C-PCM": 18.2}]}]}